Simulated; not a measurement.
{"reaction": "Ni(CH2CHCH2)2 + CH3C(O)OH → Ni(CH2CHCH2)(CH3C(O)O) + CH3CHCH2", "what": "Protolysis in the gas: the CH3C(O)O of CH3C(O)OH takes the place of CH2CHCH2 on Ni, and that leaves with its H.", "abbreviations": {"CH2CHCH2": "allyl", "CH3C(O)O": "acetate"}, "about": "One reaction of two uncharged molecules in the gas. The first is a precursor for atomic layer or chemical vapour deposition, a fragment of one or the product of its earlier exchanges, and the other a co-reactant, etchant, by-product or radical that it may meet. Such reactions run where doses overlap, and are only analogues of those on a surface. The reaction was listed by rule, so the same pair may react faster in another way, and its molecules may never have been made. Each is taken as a monomer, though some, such as BH3 and many of Al's, dimerise. Formulas show which atoms are joined, and no multiple bonds.", "method": {"program": "PySCF 2.15.1, in Gaussian basis sets with density fitting. Elements beyond Kr have scalar-relativistic core potentials, and lighter ones no relativity.", "search": "The learned potential OrbMol-v2 searched each molecule's shapes, conformers and spins. It sought the path from random guesses with the bonds half made, and by drawing the free molecules together, and followed each saddle down on both sides. Isomers of one complex are taken to interconvert freely.", "structures": "The lowest few forms of each molecule and the lowest path's saddles were relaxed in ωB97X-D3(BJ), in def2-TZVP with def2-SVP on C and H. So were that path's intermediates, and the reactants' complex and the deepest one where the potential binds them by over 34 kJ/mol, in one whole spin. That functional also gave the harmonic vibrations (by finite differences), the dipoles, the Mayer bond orders and the Hirshfeld charges, whose free atoms are spherical, spin-restricted Hartree–Fock ones.", "energies": "Single points on those structures in def2-TZVPD, with no counterpoise correction. ωB97M-V is the main method, and each molecule has the spin that is lowest in it. Open shells are unrestricted, and so is a singlet saddle, pair's complex or molecule with a partly filled d shell, where ωB97X-D3(BJ) finds that lower. Those states were tested for stability only in that functional, from which the others start. The d⁰ molecules of Cr, Ru and Os were tested too, unless a doubt says otherwise, but are taken as open shells only where all four functionals prefer that by 8 kJ/mol or more, since exact exchange favours it. Other singlet molecules are restricted and untested. r²SCAN has no exact exchange, and usually puts barriers too low. Spin–orbit coupling is left out, but for the levels of free O, OH and halogen atoms, which are from separate first-order PBE0 runs in our DFT code.", "CCSD(T)": "On restricted Hartree–Fock orbitals with a frozen core, in def2-TZVPP, plus MP2's change on going to def2-QZVPP. It isn't extrapolated to a complete basis. Transition metals' outer s and p shells, and the d shells of Ga to Br and In to I, are correlated in these valence bases with no counterpoise correction, which overbinds their saddles and complexes (by up to 26 kJ/mol, or 39%, in a few tests in MP2).", "thermal_terms": "Ideal gases at 1 bar, of rigid rotors with unscaled harmonic vibrations, each in one conformer. The entropy of modes under about 100 cm⁻¹ is damped by Grimme's formula. All the methods share these terms.", "rates": "Transition-state theory from the free reactants over each saddle, with Eckart's tunnelling. That is in series with their meeting, as hard spheres 5 Å across, and with the products' parting, by detailed balance with such a meeting (or for a single product, with its falling apart at kT/h). They're forward rates, in the limit of high pressure, with any complex in a steady state. An error of 10 kJ/mol changes one eightfold at 300 °C. The shared entropies' error can be tenfold too, and isn't in the spread."}, "known_errors": ["Against measurements on small molecules, ωB97M-V missed three of our five marks. Its reaction enthalpies are off by 7 kJ/mol on average (8%) in 27 cases with no transition metal, which passed, and by 20 (24%) in 14 with one, which missed. Its 16 rates of abstraction are off threefold on average, which passed. Its 12 other rates are off twentyfold, and their changes between like cases by 106%, which missed. The worst are its only two of transition metals: Ti(NMe2)4 with NH3 is ten million times too slow, for no known reason, and Fe(CO)4 with H2, which changes spin, 20,000 times too fast. Its 20 activation energies are off by 7 kJ/mol (42%), which missed. In that order CCSD(T), which lacks that Ti case, is off by 6%, 16%, elevenfold, eightfold and 21%. Four more cases have no calculated rate. Nearly all the rates are of silanes and germanes, and none is of Mo, W, Ru, Rh or Ir, nor of an exchange between centres, a silylation, an addition to an oxo or a transfer of O.", "In 47 random cases with a rate, most of them small, a separate search from other random starts gave one over ten times higher in 1 (2%), by 300,000 times, and over ten times lower in 2.", "DFT refines only the potential's lowest saddle for a stage, unless that fails. "], "molecules": {"Ni(CH2CHCH2)2": {"spin": "singlet", "reacting_bonds": ["Ni–C 1.97 Å, order 0.49; summed over that group's 3 donor atoms, 1.75"], "charges_e": ["Ni +0.10"], "dipole_D": 0.0, "symmetry_number": 2}, "CH3C(O)OH": {"spin": "singlet", "reacting_bonds": ["H–O 0.97 Å, order 0.95"], "dipole_D": 1.77, "symmetry_number": 1}, "Ni(CH2CHCH2)(CH3C(O)O)": {"spin": "singlet", "reacting_bonds": ["Ni–O 1.96 Å, order 0.52; summed over that group's 2 donor atoms, 1.03"], "charges_e": ["Ni +0.18"], "dipole_D": 1.01, "symmetry_number": 1}, "CH3CHCH2": {"spin": "singlet", "reacting_bonds": ["H–C 1.10 Å, order 0.96"], "dipole_D": 0.39, "symmetry_number": 1}}, "reaction_enthalpy_at_298_K_kJ_mol": {"ωB97M-V": -47.0, "PW6B95-D3(BJ)": -45.3, "PBE0-D3(BJ)": -34.0, "r²SCAN-D4": -31.9, "CCSD(T)": -43.0, "range": "15.1 kJ/mol, 38% of their mean size", "signs": "agree"}, "of_which_zero_point_kJ_mol": -1.8, "reaction_entropy_at_298_K_J_mol_K": 15.9, "ωB97M-V_reaction_free_energy_at_1_bar_kJ_mol": {"100 °C": -52.6, "200 °C": -53.7, "300 °C": -54.7, "400 °C": -55.5}, "paths": [{"whole_spin": "singlet", "tries": 176, "path": "The lowest found. A lower one may exist.", "stages": [{"saddle_between": "the reactants' complex and the products' complex, by descents on the potential, whose saddle is like this one", "imaginary_mode_cm-1": "1200i", "enthalpy_over_the_free_reactants_at_298_K_kJ_mol": {"ωB97M-V": 39.3, "PW6B95-D3(BJ)": 43.7, "PBE0-D3(BJ)": 31.4, "r²SCAN-D4": 2.7, "range": "41.0 kJ/mol, 140% of their mean size", "signs": "agree"}, "of_which_zero_point_kJ_mol": -7.5, "entropy_at_298_K_J_mol_K": -171.7, "parting": ["Ni–C 1.95 Å, order 0.54; summed over that group's 3 donor atoms, 1.57", "H–O 1.36 Å, order 0.34"], "forming": ["Ni–O 2.09 Å, order 0.35; summed over that group's 2 donor atoms, 0.38", "H–C 1.39 Å, order 0.47"], "other_bonds_between_the_two": ["Ni–H 1.89 Å, order 0.16"], "charge_on_the_first_reactants_atoms_e": 0.21, "structure_Å": "Ni 0.00 0.00 0.00; C 0.28 -1.99 0.47; H 1.19 -1.90 1.06; H 0.28 -2.75 -0.31; C -0.93 -1.49 0.96; H -1.88 -1.81 0.52; C -0.87 -0.31 1.74; H -1.80 0.22 1.99; H -0.04 -0.16 2.44; C 0.05 0.20 -2.11; H -0.20 -0.64 -2.76; H 0.67 0.94 -2.63; C -1.10 0.80 -1.40; H -2.10 0.37 -1.51; C -0.86 1.83 -0.50; H -1.67 2.24 0.10; H 0.05 2.43 -0.57; C 4.23 0.44 0.22; H 4.77 -0.52 0.18; H 4.69 1.11 -0.53; H 4.33 0.88 1.22; C 2.78 0.22 -0.14; O 1.88 0.61 0.66; O 2.53 -0.35 -1.25; H 1.20 -0.21 -1.44"}]}], "rates": {"°C": [100, 200, 300, 400], "log10_rate_constant_cm3_per_molecule_and_s": {"ωB97M-V": [-20.5, -19.4, -18.6, -18.0], "PW6B95-D3(BJ)": [-21.1, -19.9, -19.0, -18.4], "PBE0-D3(BJ)": [-19.4, -18.5, -17.9, -17.4], "r²SCAN-D4": [-15.7, -15.5, -15.4, -15.3], "range": [5.4, 4.4, 3.6, 3.1]}, "ωB97M-V_log10_chance_per_collision": [-11.0, -10.0, -9.2, -8.7], "ωB97M-V_limited_at_300_°C_by": "a saddle", "ωB97M-V_tunnelling_factor_at_the_highest_saddle": [2.7, 1.8, 1.5, 1.3]}, "doubts": ["Some of these results are doubtful; see the notes after them."], "notes_on_the_results": {"doubts": ["CCSD(T) is unsure for Ni(CH2CHCH2)2, whose T1 diagnostic is 0.046.", "CCSD(T) is unsure for Ni(CH2CHCH2)(CH3C(O)O), whose T1 diagnostic is 0.048."]}, "run_times": ["search over shapes, conformers and spins, with the learned potential OrbMol-v2, 4 runs (8 to 17 atoms): 22 to 107 s each on 4 vCPUs (AMD EPYC).", "ωB97X-D3(BJ) relaxations and vibrations, and single points in four functionals, in PySCF, 2 runs (16 to 17 atoms): 743 to 1,210 s each on 8 vCPUs (AMD EPYC, Intel Xeon).", "ωB97X-D3(BJ) relaxations and vibrations, and single points in four functionals, in PySCF, 2 runs (8 to 9 atoms): 117 to 142 s each on 4 vCPUs (AMD EPYC).", "search for a reaction's path, with the learned potential OrbMol-v2, 2 runs (25 atoms): 1,354 to 1,379 s each on 16 vCPUs (AMD EPYC).", "ωB97X-D3(BJ) saddle search and vibrations, and single points in four functionals, in PySCF (25 atoms): 2,147 s on 8 vCPUs (AMD EPYC).", "CCSD(T) in a triple-zeta basis, and MP2 in that and a quadruple-zeta one, in PySCF, 2 runs (16 to 17 atoms): 2,393 to 4,611 s each on 32 vCPUs (AMD EPYC).", "CCSD(T) in a triple-zeta basis, and MP2 in that and a quadruple-zeta one, in PySCF (8 atoms): 94 s on 8 vCPUs (AMD EPYC).", "CCSD(T) in a triple-zeta basis, and MP2 in that and a quadruple-zeta one, in PySCF (9 atoms): 78 s on 4 vCPUs (Intel Xeon)."]}